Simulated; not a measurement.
{"formula": "Ca2MgGa3", "space_group": "Cm", "property": "Bader charges", "method": {"name": "r²SCAN, with Bader's analysis of the density", "program": "our DFT code", "known_error": "In our tests on over 100 crystals, our DFT code's and VASP's mean charges of an element differed by 0.01 e in the median, and by about 0.3 e at most, in perchlorates, where our DFT code's match a calculation with all the electrons."}, "notes": ["Sites are numbered by element in the order of the structure's list, and are given only where an element's atoms differ by 0.05 e or more.", "A Bader charge is not an oxidation state: in a salt it's usually smaller, and in an alloy it also counts how the atoms share the space.", "Our own script averages the atoms' charges, and gives any maximum of the density on a bond between two like atoms of a non-metal or metalloid to those atoms.", "Electrons between the atoms, as in an electride, count as an atom's unless the density has a maximum there."], "values": {"mean_charges_e": {"Ca": 1.33, "Mg": 1.29, "Ga": -1.32}, "charges_of_unlike_sites_e": {"Ga1": -1.16, "Ga2": -1.76, "Ga3": -1.03}, "mean_basin_volumes_Å3": {"Ca": 15.2, "Mg": 9.3, "Ga": 31.8}}, "structure": {"cell": {"a": 10.709, "b": 4.486, "c": 7.482, "beta": 131.14}, "sites": [["Ca", "2a", 0, 0, 0], ["Ca", "2a", 0.1078, 0, 0.6198], ["Mg", "2a", 0.3852, 0, 0.2174], ["Ga", "2a", 0.3949, 0, 0.6069], ["Ga", "2a", 0.7028, 0, 0], ["Ga", "2a", 0.7237, 0, 0.3994]], "relaxed_in": "r²SCAN", "starting_structure": "a guess, made by putting other elements into another crystal's structure, and relaxing or resizing it with learned potentials"}, "ground_state": {"method": "r²SCAN", "program": "our DFT code", "energy_above_hull_meV_per_atom": 28, "magnetic_order": "none"}, "run_times": {"this_property": ["Our DFT code, r²SCAN single point with Bader charges (6 atoms, 672 k-points): 45 s on 4 vCPUs (AMD EPYC)."]}}